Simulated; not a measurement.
{"formula": "Y7Au2S2", "space_group": "Imm2", "property": "plasma frequency and Fermi velocity", "method": {"name": "r²SCAN", "program": "The DFT code and BoltzTraP2 26.3.1", "known_error": "In our tests on 28 metals, its plasma frequencies missed the measured ones by 13% in the median and were mostly too high, most of all in the magnets Fe and FeSn, at 1.7 and 2.6 times the measured."}, "notes": ["BoltzTraP2 interpolated the bands from 144 irreducible k-points. The sums over the Fermi surface are at 300 K, without spin–orbit coupling. The plasma frequency is Drude's, unscreened. All electrons are taken to have one mean free path λ, which isn't calculated. Correlations that make electrons heavier are left out.", "These are the figures of the magnetic order that is given, and can change much with that order.", "The remaining notes are on the crystal's structure and ground state.", "r²SCAN can give a metal moments that are too large, or that the real one lacks, and can choose the wrong order."], "caution": "The crystal's structure or ground state is in some doubt; see the notes after the results.", "structure": {"cell": {"a": 3.897, "b": 15.081, "c": 9.453}, "sites": [["Y", "2a", 0, 0, 0], ["Y", "4d", 0, 0.1107, 0.3972], ["Y", "4d", 0, 0.3174, 0.6045], ["Y", "4d", 0, 0.373, 0.2359], ["Au", "4d", 0, 0.2385, 0.8982], ["S", "2a", 0, 0, 0.6497], ["S", "2b", 0, 0.5, 0.7438]], "relaxed_in": "r²SCAN", "starting_structure": "a guess, made by putting other elements into a structure that a learned potential had relaxed, and scaling its cell"}, "values": {"plasma_frequency_eV": 2.01, "rms_fermi_velocity_1e5_m_per_s": 2.87, "resistivity_times_mean_free_path_1e-16_ohm_m2": 36.8, "lowest_plasma_frequency_eV": 1.12, "highest_plasma_frequency_eV": 3.1, "resistivity_times_mean_free_path_along_best_axis_1e-16_ohm_m2": 16.2, "resistivity_times_mean_free_path_along_worst_axis_1e-16_ohm_m2": 103, "spin_polarisation_of_current_percent": 16}, "ground_state": {"method": "r²SCAN", "program": "dft", "energy_above_hull_meV_per_atom": 97, "magnetic_order": "ferromagnetic", "kind_of_order_is_decided_in_this_method": false}, "notes_on_the_results": {"notes": ["The plasma frequency is 3.10 eV along a, 1.13 along c and 1.12 along b, with a root mean square of 2.01.", "The resistivity times λ is 16.2 × 10⁻¹⁶ Ω m² along a, 97.5 along c and 103 along b, with a harmonic mean of 36.8.", "The mean plasma frequency is 1.53 eV for the majority spin and 1.30 eV for the minority spin, which add in squares. In these sums the two spins have 0.29 and 0.18 states per eV and atom, with root-mean-square velocities of 2.80 and 2.98 × 10⁵ m/s. With one relaxation time, the current's spin polarisation is 16%, in favour of the majority spin.", "The remaining notes are on the crystal's structure and ground state.", "The magnetic order is undecided, since the lowest states are too close to rank with confidence."]}, "run_times": {"this_property": ["r²SCAN single point with band energies, 3 runs (11 atoms, 384 k-points, spin-polarised): from 65 s (bands at 60 k-points) to 1.8 min (bands at 320 k-points) on 16 vCPUs (AMD EPYC), summing to 4.1 min.", "BoltzTraP2, band interpolation and Boltzmann transport, 2 runs (11 atoms, 15 bands): 4 s (60 irreducible k-points) and 4 s (144 irreducible k-points) on 4 vCPUs (AMD EPYC).", "Together these used 66 vCPU-minutes."]}}